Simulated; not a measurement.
{"property": "nucleation of a metal on a surface: a small cluster, flat against heaped", "metal": "Mo", "atoms": 2, "substrate": "W(110)", "series": ["Mo clusters on W(110), by the number of atoms", "Clusters of 2 atoms on W(110), by the metal", "Clusters of 2 Mo atoms, by the substrate"], "slab": "The slab was cut from the bulk crystal, and its lowest 48 atoms are held. Its cell has 96 atoms.", "method": "Plane-wave PAW DFT, with a dipole correction, a 3×3 k-mesh and 0.15 eV of Gaussian smearing, from which the energies are extrapolated to none. r²SCAN+rVV10 (cutoff 450 eV) chose the structures. RPBE (420 eV) and PBEsol (420 eV) relaxed those again wherever they give a value, with no wider search. Each of these has its own lattice constant. In the DFT code each final energy had a search for lower electronic states with collinear spins, which doesn't try every magnetic order. There is no spin–orbit, zero-point or thermal term, and no vibrations were calculated. The free atom is in each method's lowest state, which needn't be the real atom's.", "search": "The learned potentials PET-MAD-S v1.6.0 and PET-OMat-S v1.0.0 (with D3) relaxed 200 random, grown and altered starts, and any that split or came within 4.3 Å of its periodic image was dropped. r²SCAN+rVV10 at 450 eV on a 2×2 k-mesh shifted off Γ began to relax 2 of their low structures, and went on with 1, of which 1 had the full settings. A potential also chose some of the relaxations' steps, but every structure here ends on DFT's own forces (at most 0.06 eV/Å, or 0.08 in the other relaxed methods).", "definitions": "A cluster is heaped if an atom sits on top of others, or stands over 1.2 Å above one and clearly further from the slab, so an upright one counts. Any other is called flat, and can be tilted, puckered or even three-dimensional. Either may be a saddle. One under which a bond of the slab has parted counts apart, as reacted. Reactions, alloying and defects weren't searched for. But for their difference, the energies are of the lower of flat and heaped, and a positive binding is a gain.", "known_errors": "This method missed our own marks against measurements. In r²SCAN+rVV10, dimers' binding on metals had a median error of 47% (0.09 eV; always guessing the measured median gives 34%), too strong in 6 of 14, with the right sign in 10 of 11 changes over 0.1 eV. Lone atoms' binding, nearly all on metals, had a median error of 26% (0.53 eV; always guessing the measured median gives 15%), too strong in 21 of 26, with the right sign in 48 of 62 changes over 0.1 eV. Whether the flat cluster of six is the lower gave the observed wetting in 50 of 59 pairs, and wrongly said 'wets' in 9 and 'does not wet' in 0, while guessing that metals alone are wetted gets 50. No nitride, silica or passivated face was among these. A search of twice the effort from another seed, on 25 random pairs of this sort, ended over 0.1 eV lower for 8 of 129 structures and as much higher for 1 (by at most 1.2 eV, or 11% of that one's binding against free atoms). It found 6 forms that the first hadn't, and missed 3. With a denser mesh (and a metal one layer thicker) or a wider sheet, the binding per atom of 12 clusters of four against free atoms moved by at most 0.09 eV (2%). Heaped less flat moved by at most 0.11 eV (10% of its mean size), but for one case whose new search missed the lowest heap, by 2.0 eV.", "energies_eV": {"binding per atom, against lone adatoms": {"r²SCAN+rVV10": 0.07, "RPBE": 0.07, "PBEsol": 0.15}, "binding of the last atom, against a lone adatom": {"r²SCAN+rVV10": 0.15, "RPBE": 0.14, "PBEsol": 0.29}, "energy per atom over the bulk metal": {"r²SCAN+rVV10": 0.67, "RPBE": 0.53, "PBEsol": 0.76}, "binding per atom, against free atoms": {"r²SCAN+rVV10": 5.32, "RPBE": 5.12, "PBEsol": 6.36}}, "agreement_on_the_sign": {"binding per atom, against lone adatoms": "all 3 methods agree"}, "forms_not_found": {"heaped": "The potentials' search gave no heaped structure, so DFT tried none."}, "structures_in_r²SCAN+rVV10": {"surface_cell_ang": [[10.95, -7.74], [7.3, 10.33]], "flat": {"shape": "a line", "raised_atoms": 0, "distances_between_neighbours_ang": [2.43], "each_atom's_nearest_in_the_slab_ang": ["W 2.45, W 2.56", "W 2.45, W 2.56"], "heights_over_the_clean_slab's_highest_atom_but_H_ang": [1.99, 1.99], "largest_move_of_a_slab_atom_but_H_ang": 0.07, "bader_charge_e": -0.15, "atoms'_Hirshfeld_moments_muB": [0.0, 0.0], "moment_of_the_cell_muB": 0.0, "work_function_eV": 4.38, "binding_within_the_cluster_lifted_off_and_frozen_eV": 1.89, "binding_of_that_frozen_cluster_to_the_slab_eV": 8.75, "distance_to_its_periodic_image_ang": 11.5, "atoms_from_its_middle_ang": ["Mo 1.22 -0.04 0.00", "Mo -1.22 0.04 0.00"], "nearest_slab_atoms_ang": ["W 0.46 -1.34 -1.93", "W -0.46 1.34 -1.93", "W -2.25 -1.28 -1.93", "W 2.25 1.28 -1.93", "W -3.20 1.29 -1.92", "W 3.20 -1.29 -1.92"]}}, "lone_adatom": {"binding_against_the_free_atom_eV": {"r²SCAN+rVV10": 5.24, "RPBE": 5.05, "PBEsol": 6.21}, "in_r²SCAN+rVV10": {"each_atom's_nearest_in_the_slab_ang": ["W 2.44, W 2.44, W 2.79"], "heights_over_the_clean_slab's_highest_atom_but_H_ang": [1.84], "largest_move_of_a_slab_atom_but_H_ang": 0.11, "bader_charge_e": -0.09, "atoms'_Hirshfeld_moments_muB": [0.0], "moment_of_the_cell_muB": 0.0, "work_function_eV": 4.62}}, "free_atom's_unpaired_electrons": {"r²SCAN+rVV10": 6.0, "RPBE": 6.0, "PBEsol": 6.0}, "bulk_metal_cohesive_energy_eV": {"r²SCAN+rVV10": 5.99, "RPBE": 5.65, "PBEsol": 7.12}, "clean_slab_in_r²SCAN+rVV10": {"work_function_eV": 4.98}, "run_times": ["search for a cluster's structures on the learned potential PET-MAD-S v1.6.0, 2 runs (97 to 98 atoms): 145 to 336 s each on 8 vCPUs (AMD EPYC).", "search for a cluster's structures on the learned potential PET-OMat-S v1.0.0, 2 runs (97 to 98 atoms): 135 to 171 s each on 8 vCPUs (AMD EPYC, Intel Xeon).", "r²SCAN+rVV10 points of a first look at a cluster (first steps chosen on PET-MAD-S v1.6.0, corrected to them), in the DFT code, 2 runs (97 to 98 atoms): 245 s each on 16 vCPUs (AMD EPYC).", "r²SCAN+rVV10 points of a first look at a cluster (first steps chosen on PET-OMat-S v1.0.0, corrected to them), in the DFT code, 2 runs (97 to 98 atoms): 246 to 267 s each on 16 vCPUs (AMD EPYC).", "r²SCAN+rVV10 points that relax a cluster, with the search for lower states (first steps chosen on PET-OMat-S v1.0.0, corrected to them), in the DFT code (98 atoms): 800 s on 32 vCPUs (Intel Xeon).", "RPBE points that relax a cluster, with the search for lower states (first steps chosen on PET-OMat-S v1.0.0, corrected to them), in the DFT code (98 atoms): 392 s on 32 vCPUs (Intel Xeon).", "PBEsol points that relax a cluster, with the search for lower states (first steps chosen on PET-OMat-S v1.0.0, corrected to them), in the DFT code (98 atoms): 216 s on 32 vCPUs (AMD EPYC).", "r²SCAN+rVV10 single points of a cluster lifted off its slab, with the search for lower states, in the DFT code (2 atoms): 33 s on 8 vCPUs (AMD EPYC).", "r²SCAN+rVV10 relaxation of a bulk metal in the DFT code, 2 runs (1 atoms): 9 s each on 8 vCPUs (AMD EPYC).", "r²SCAN+rVV10 relaxation of a clean slab (96 atoms): 824 s on 16 vCPUs (AMD EPYC).", "test of whether clusters break a slab's bonds, on the learned potential PET-MAD-S v1.6.0 (100 atoms): 121 s on 4 vCPUs (AMD EPYC).", "test of whether clusters break a slab's bonds, on the learned potential PET-OMat-S v1.0.0 (100 atoms): 77 s on 4 vCPUs (AMD EPYC).", "r²SCAN+rVV10 points that relax a cluster (first steps chosen on PET-MAD-S v1.6.0, corrected to them), in the DFT code (97 atoms): 269 s on 8 vCPUs (AMD EPYC).", "r²SCAN+rVV10 points that relax a cluster, with the search for lower states (first steps chosen on PET-MAD-S v1.6.0, corrected to them), in the DFT code (97 atoms): 546 s on 32 vCPUs (AMD EPYC).", "RPBE relaxation of a bulk metal in the DFT code, 2 runs (1 atoms): 7 s each on 8 vCPUs (AMD EPYC).", "RPBE relaxation of a clean slab, 2 runs (96 atoms): 51 to 426 s each on 16 vCPUs (AMD EPYC).", "RPBE points that relax a cluster, with the search for lower states (first steps chosen on PET-MAD-S v1.6.0, corrected to them), in the DFT code (97 atoms): 274 s on 32 vCPUs (AMD EPYC).", "PBEsol relaxation of a bulk metal in the DFT code, 2 runs (1 atoms): 7 to 8 s each on 8 vCPUs (AMD EPYC).", "PBEsol relaxation of a clean slab, 2 runs (96 atoms): 50 to 368 s each on 16 vCPUs (AMD EPYC).", "PBEsol points that relax a cluster, with the search for lower states (first steps chosen on PET-MAD-S v1.6.0, corrected to them), in the DFT code (97 atoms): 280 s on 32 vCPUs (AMD EPYC).", "r²SCAN+rVV10 single point of a clean slab, with the search for lower states, in the DFT code (96 atoms): 764 s on 16 vCPUs (AMD EPYC).", "r²SCAN+rVV10 states of a free atom in the DFT code (1 atoms): 25 s on 8 vCPUs (AMD EPYC).", "RPBE single point of a clean slab, with the search for lower states, in the DFT code (96 atoms): 435 s on 16 vCPUs (AMD EPYC).", "RPBE states of a free atom in the DFT code (1 atoms): 9 s on 8 vCPUs (AMD EPYC).", "PBEsol single point of a clean slab, with the search for lower states, in the DFT code (96 atoms): 374 s on 16 vCPUs (AMD EPYC).", "PBEsol states of a free atom in the DFT code (1 atoms): 10 s on 8 vCPUs (AMD EPYC)."]}